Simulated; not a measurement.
{"formula": "AgZr2(PO4)3", "space_group": "R-3c", "property": "effective masses", "method": {"name": "r²SCAN without spin–orbit coupling or phonons, as the bare bands' conductivity masses, averaged over each edge's carriers at 300 K", "program": "The DFT code and BoltzTraP2 26.3.1"}, "notes": ["A carrier's mass is the harmonic mean over directions.", "The distance to the next band is the least at one k-point, among the states within 0.1 eV of the edge.", "A density-of-states mass gives the effective density of states at 300 K, and can lie under the conductivity mass where a band isn't parabolic.", "The remaining notes are on the crystal's structure and ground state.", "r²SCAN puts Cu's and Ag's filled d levels too high, so such a compound's gap is typically 0.8 to 1.5 eV too narrow, and can close."], "caution": "Some of these results are doubtful; see the notes after them.", "structure": {"cell": {"a": 8.877, "c": 22.802}, "sites": [["Ag", "6b", 0, 0, 0], ["Zr", "12c", 0, 0, 0.1449], ["P", "18e", 0.2896, 0, 0.25], ["O", "36f", 0.0156, 0.1992, 0.1951], ["O", "36f", 0.0248, 0.1957, 0.9127]], "relaxed_in": "r²SCAN", "starting_structure": "a guess, made by putting other elements into another crystal's structure, and relaxing or resizing it with learned potentials"}, "values": {"electron_mass_mₑ": 4.9, "electron_masses_by_direction_mₑ": {"in the ab plane": 6.5, "along c": 3.4}, "electron_density_of_states_mass_mₑ": 3.9, "effective_density_of_conduction_states_at_300_K_per_cm3": 1.9e+20, "conduction_bottom_at": "Γ", "distance_to_the_next_conduction_band_eV": 0.0, "hole_mass_mₑ": 4.6, "hole_masses_by_direction_mₑ": {"in the ab plane": 6.9, "along c": 2.8}, "hole_density_of_states_mass_mₑ": 7.6, "effective_density_of_valence_states_at_300_K_per_cm3": 5.3e+20, "valence_top_at": "Γ", "distance_to_the_next_valence_band_eV": 0.0}, "ground_state": {"method": "r²SCAN", "program": "dft", "energy_above_hull_meV_per_atom": 0, "magnetic_order": "none"}, "notes_on_the_results": {"notes": ["Two bands meet at the valence top, to within 5 meV.", "A check of the slopes at some points suggests that the interpolation makes the electrons about 12% too heavy.", "The remaining notes are on the crystal's structure and ground state.", "The crystal's relaxation began in space group Cc with 36 atoms in the primitive cell, and ended within 0.03 Å of the higher symmetry of space group R-3c."], "on_the_method": {"known_error": "We have no test on bands as narrow as its electrons' and holes', whose masses depend strongly on the functional, and whose real carriers often hop as small polarons."}}, "run_times": {"this_property": ["r²SCAN single point with band energies, 5 runs (36 atoms, 24 k-points): from 28 s (bands at 37 k-points) to 3.7 min (bands at 320 k-points) on 16 vCPUs (AMD EPYC), summing to 11 min.", "BoltzTraP2, band interpolation and Boltzmann transport (36 atoms, 11 bands, 528 irreducible k-points): 6 s on 4 vCPUs (Intel Xeon).", "Together these used 3.0 vCPU-hours."]}}